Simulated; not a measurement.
{"formula": "ScH2Br", "space_group": "R-3m", "property": "effective masses", "method": {"name": "r²SCAN+rVV10 without spin–orbit coupling or phonons, as the bare bands' conductivity masses, averaged over each edge's carriers at 300 K", "program": "The DFT code and BoltzTraP2 26.3.1"}, "notes": ["A carrier's mass is the harmonic mean over directions.", "The distance to the next band is the least at one k-point, among the states within 0.1 eV of the edge.", "Coordinates of k are in the reciprocal axes of the conventional cell."], "caution": "Some of these results are doubtful; see the notes after them.", "values": {"electron_mass_mₑ": 0.97, "electron_masses_by_direction_mₑ": {"in the ab plane": 0.89, "along c": 1.2}, "electron_density_of_states_mass_mₑ": 3.1, "effective_density_of_conduction_states_at_300_K_per_cm3": 1.3e+20, "conduction_bottom_at": "near k = (0.11, 0.11, 0)", "distance_to_the_next_conduction_band_eV": 0.22, "hole_mass_mₑ": 0.11, "hole_masses_by_direction_mₑ": {"in the ab plane": 0.072, "along c": 16}, "hole_density_of_states_mass_mₑ": 0.3, "effective_density_of_valence_states_at_300_K_per_cm3": 4.1e+18, "valence_top_at": "Γ", "distance_to_the_next_valence_band_eV": 2.22}, "structure": {"cell": {"a": 3.489, "c": 29.875}, "sites": [["Sc", "6c", 0, 0, 0.1173], ["H", "6c", 0, 0, 0.1855], ["H", "6c", 0, 0, 0.4566], ["Br", "6c", 0, 0, 0.2784]], "relaxed_in": "r²SCAN+rVV10", "starting_structure": "a guess, made by putting other elements into another crystal's structure, and relaxing or resizing it with learned potentials"}, "ground_state": {"method": "r²SCAN+rVV10", "program": "dft", "energy_above_hull_meV_per_atom": 0, "magnetic_order": "none"}, "notes_on_the_results": {"notes": ["The gap of these bands, 0.42 eV, is well under HSE06's with spin–orbit coupling, 0.88, so a light band's mass is probably too light.", "The remaining notes are on the crystal's structure and ground state.", "In r²SCAN+rVV10, a gap as narrow as this crystal's is often half the real one, or less."], "on_the_method": {"known_error": "These bands' gap is far from HSE06's, which our tests don't cover, and a light band's mass can then be off by a factor of two or more."}}, "run_times": {"this_property": ["r²SCAN+rVV10 single point with band energies (8 atoms, 338 k-points, bands at 72 k-points): 7 s on 4 vCPUs (AMD EPYC).", "r²SCAN+rVV10 single point with band energies, 4 runs (8 atoms, 338 k-points): from 6 s (bands at 266 k-points) to 7 s (bands at 320 k-points) on 16 vCPUs (AMD EPYC), summing to 26 s.", "BoltzTraP2, band interpolation and Boltzmann transport (8 atoms, 5 bands, 555 irreducible k-points): 12 s on 4 vCPUs (AMD EPYC).", "Together these used 8.2 vCPU-minutes."]}}